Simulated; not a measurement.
{"property": "ideal tensile strength", "host": "Co", "host_structure": "hcp", "load": "tension along [2 -1 -1 0]", "series": ["Ideal strengths of hcp Co", "The ideal strength of hcp crystals in tension along [2 -1 -1 0]"], "definition": "The crystal is stretched along [2 -1 -1 0], which is z, with its atoms and the other five stresses relaxed. The x axis is along [0 0 0 1]. The ideal strength is the first peak of the true stress against the engineering strain, along a path that keeps the cell's periodicity and the symmetry that the load leaves. It is an upper bound for a crystal with no defects, and real ones usually fail far below it.", "method": "PBEsol, r²SCAN and RPBE each relaxed the crystal and followed its own path, in VASP 6.6.1 (a patched build), in a cell of 2 atoms with 17,496 k-points and Methfessel–Paxton smearing of 0.16 eV. All values are from plane waves to 600 eV and the PAW dataset Co_sv_GW. Stresses were corrected for the basis's Pulay stress. An optimiser of ours relaxed whatever the load's symmetry leaves free, until what was left should change the stress by about 1% or 0.02 GPa, though a point, even the peak, can be some 6% high where the crystal is about to give way. The highest point was then nudged, within that symmetry, and relaxed again more tightly. A fall of under 2% or 0.12 GPa isn't counted as a peak. The peak is the highest calculated point, so its strain can be off by half a step, and its stress can be about 2% low. The runs had collinear spin, from a ferromagnetic start. PBEsol's path was tested near its highest stress, and further back if it was unstable there. The test took the phonons by finite displacements (Phonopy), at the 16 wavevectors of a supercell of 32 atoms with 216 k-points, and long waves in every direction from the elastic constants under that stress. It misses instabilities at other wavevectors, and any that has healed by that strain. Wavevectors are in the conventional cell's reciprocal vectors. There is no spin–orbit coupling, zero-point motion or temperature.", "known_errors": "On the cases calculated so far, the main method missed its check against published measurements, most of them taken from abstracts or at second hand: the limit in tension should be at least the strength of the best whiskers, nanowires and sheets, and was 2.4 times that at the median of 31 axes. But it was over 10% below in 5, mostly fcc metals along [1 1 0], whose measurements are themselves doubtful. Over all, the order was right in 84% of the pairs whose measurements differ by over 30%. In a sample of cases, a finer k-mesh with less smearing moved most peaks by under 1%, but several metals' by up to 7%. Where a curve pauses, the mesh can also decide whether that pause counts as the first peak, and so change the value severalfold. Single points in a second code, our DFT code, on the same structures gave most peak stresses within 2%, and all over 1 GPa within 6%. A metal's first slope is less certain than its peak. r²SCAN overstates ferromagnetic metals' moments, so PBEsol is the main method here.", "doubts": ["r²SCAN wrongly puts hcp Co 33 meV an atom above fcc, and in it the basal planes gain about 4 meV an atom by pairing up, even with no load. Where the load's symmetry allows, its path falls into that form, so an early peak of its own is probably the functional's fault.", "Some of these results are doubtful; see the notes after them."], "peak_stress_GPa": {"PBEsol": 13.3, "r2SCAN": 3.34, "RPBE": 8.93}, "agreement": "The methods span 9.96 GPa, or 117% of their mean size.", "strain_at_the_peak_percent": {"PBEsol": 8.1, "r2SCAN": 3.1, "RPBE": 7.0}, "how_the_path_ends": {"PBEsol and RPBE": "The stress passes through a smooth peak.", "r2SCAN": "The stress falls steeply or the crystal gives way between the peak and a strain of 3.4%."}, "earlier_instability": "In PBEsol no tested phonon or long wave is clearly unstable at a strain of 7.5%, where the stress is 100% of its highest.", "peak_stress_over_modulus_under_this_load_PBEsol": 0.042, "unstrained_crystal": {"space_group": "P6_3/mmc (194)", "conventional_cell_to_which_the_indices_refer": {"PBEsol": {"a_ang": 2.457, "c_ang": 3.969, "gamma": 120.0}, "r2SCAN": {"a_ang": 2.469, "c_ang": 4.014, "gamma": 120.0}, "RPBE": {"a_ang": 2.516, "c_ang": 4.071, "gamma": 120.0}}, "modulus_under_this_load_from_the_elastic_constants_PBEsol_GPa": 318, "the_same_from_a_parabola_through_the_path's_first_three_points_PBEsol_GPa": 310, "structure_PBEsol": {"cell_ang": [[0.0, 0.0, 2.457], [0.0, -2.128, -1.229], [3.969, 0.0, 0.0]], "atoms_ang": ["Co 0.992 -1.419 0.000", "Co 2.977 -0.709 1.229"]}}, "path_PBEsol": {"columns": ["strain_percent", "stress_GPa", "energy_meV_per_atom", "volume_change_percent", "strain_along_x_percent", "strain_along_y_percent", "the_Co–Co_bond_that_stretches_most_ang", "moment_muB_per_cell"], "rows": ["0.0 | 0.02 | 0.0 | 0.0 | 0.0 | 0.0 | 2.457 | 3.14", "1.0 | 2.95 | 1.0 | 0.4 | -0.2 | -0.4 | 2.482 | 3.15", "2.5 | 6.74 | 5.8 | 1.0 | -0.4 | -1.0 | 2.519 | 3.16", "5.0 | 11.2 | 20.2 | 1.9 | -0.8 | -2.1 | 2.58 | 3.17", "6.2 | 12.4 | 29.5 | 2.3 | -1.1 | -2.7 | 2.611 | 3.19", "7.5 | 13.2 | 39.5 | 2.5 | -1.3 | -3.3 | 2.642 | 3.2", "8.1 | 13.3 | 44.4 | 2.7 | -1.5 | -3.6 | 2.656 | 3.21", "8.8 | 13.2 | 49.8 | 2.8 | -1.6 | -3.9 | 2.672 | 3.22", "10.0 | 12.8 | 59.7 | 2.9 | -2.0 | -4.6 | 2.703 | 3.24"]}, "tests_of_stability_PBEsol": {"columns": ["strain_percent", "lowest_phonon", "stiffness_of_the_softest_long_wave_GPa"], "rows": ["7.5 | 3.25 THz at q = (0.25, 0.125, 0) | 19.1"]}, "path_r2SCAN_strain_percent_and_stress_GPa": "0.0 0.01; 1.0 1.58; 1.75 2.56; 2.1 2.92; 2.5 3.25; 3.1 3.34; 3.4 3.19", "path_RPBE_strain_percent_and_stress_GPa": "0.0 0.01; 1.0 2.27; 2.5 5.08; 5.0 8.24; 6.2 8.88; 7.0 8.93; 7.5 8.92; 8.1 8.75; 8.8 8.5; 10.0 7.79", "at_the_highest_stress_PBEsol": {"space_group": "Cmcm (63)", "stresses_xx_yy_zz_yz_xz_xy_GPa_tension_positive": [0.0, -0.02, 13.3, 0.0, 0.0, 0.0], "bonds_in_the_cell_with_their_lengths_unstrained_and_here_ang": ["2 Co–Co: 2.46 to 2.66", "2 Co–Co: 2.44 to 2.47", "4 Co–Co: 2.44 to 2.43", "4 Co–Co: 2.46 to 2.44"], "structure": {"cell_ang": [[0.0, 0.0, 2.656], [0.0, -2.051, -1.328], [3.911, 0.0, 0.0]], "atoms_ang": ["Co 0.978 -1.301 0.000", "Co 2.933 -0.751 1.328"]}}, "notes_on_the_results": {"doubts": ["The functionals peak at very different strains, so they may not fail in the same way."]}, "run_times": ["PBEsol relaxation of the crystal, in VASP (2 atoms): 621 s on 16 vCPUs (AMD EPYC).", "PBEsol relaxations along the path, in VASP, 6 runs (2 atoms): 1,275 to 3,144 s each on 16 vCPUs (AMD EPYC, Intel Xeon).", "PBEsol phonons and stiffness of the unstrained crystal, in VASP (36 atoms): 15,939 s on 32 vCPUs (Intel Xeon).", "PBEsol phonons and stiffness of the strained crystal, in VASP (32 atoms): 22,012 s on 32 vCPUs (AMD EPYC).", "r²SCAN relaxation of the crystal, in VASP (2 atoms): 538 s on 16 vCPUs (AMD EPYC).", "r²SCAN relaxations along the path, in VASP, 8 runs (2 atoms): 1,343 to 4,999 s each on 16 vCPUs (AMD EPYC, Intel Xeon).", "RPBE relaxation of the crystal, in VASP (2 atoms): 219 s on 16 vCPUs (AMD EPYC).", "RPBE relaxations along the path, in VASP, 4 runs (2 atoms): 1,258 to 1,776 s each on 16 vCPUs (AMD EPYC)."]}